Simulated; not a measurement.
{"formula": "Rb3NiH5", "space_group": "P4/mbm", "property": "orbital make-up of the electronic states", "method": {"name": "r²SCAN, with Löwdin's projections of the states", "program": "our DFT code", "known_error": "In our tests on 61 crystals, our DFT code and VASP agreed within 0.05 eV on a centre and 1 point on a share nine times in ten, but another choice of orbitals often changes a share by 10 to 60% of itself, and typically moves a centre by 0.1 eV, or by 0.3 for an early metal's d and 0.7 for a metal's p."}, "notes": ["Our DFT code projects the states on free atoms' orbitals, made orthogonal by Löwdin's method, and our own script averages over energy, so counts and shares are approximate.", "A shell's centre is the mean energy of the middle 80% of its filled states, over all its element's atoms, and its marks are the means around their 10% and 90% points. Its count includes its share of the bonds, so a formally empty shell has one too.", "Energies are from the valence-band top, and states are counted down to −12 eV, or −17 for Rb 4p. A shell may have gaps between its marks, so its centre is a mean and needn't be a level. Weight in a distant band can pull a mark far out, and the centre too.", "The shares of the highest filled and the lowest empty state are means over any states that are degenerate with them. Those within 0.3 eV can differ, since a flatter band nearby can outweigh that state.", "These states are calculated without spin–orbit coupling, which would split Rb 4p.", "The remaining notes are on the crystal's structure and ground state.", "The gap in r²SCAN is typically 20 to 30% too narrow, by our tests."], "caution": "Some of these results are doubtful; see the notes after them.", "structure": {"cell": {"a": 7.627, "c": 5.885}, "sites": [["Rb", "2a", 0, 0, 0], ["Rb", "4h", 0.1826, 0.6826, 0.5], ["Ni", "2d", 0, 0.5, 0], ["H", "2b", 0, 0, 0.5], ["H", "8k", 0.399, 0.899, 0.1821]], "relaxed_in": "r²SCAN", "starting_structure": "a guess, made by putting other elements into another crystal's structure, and relaxing or resizing it with learned potentials"}, "values": {"filled_shells": {"Rb 4p": {"electrons_per_atom": 6.0, "centre_eV": -11.49, "lower_mark_eV": -11.8, "upper_mark_eV": -11.2}, "Ni 3d": {"electrons_per_atom": 8.9, "centre_eV": -0.69, "lower_mark_eV": -3.0, "upper_mark_eV": -0.1}, "H 1s": {"electrons_per_atom": 1.5, "centre_eV": -2.71, "lower_mark_eV": -5.3, "upper_mark_eV": -1.4}}, "shares_within_0.3_eV_of_the_valence_band_top_percent": {"Ni 3d": 88, "H 1s": 1, "the rest": 11}, "shares_within_0.3_eV_of_the_conduction_band_bottom_percent": {"H 1s": 20, "Ni 3d": 14, "the rest": 66}, "shares_of_the_highest_filled_state_percent": {"Ni 3d": 88, "H 1s": 1, "the rest": 11}, "shares_of_the_lowest_empty_state_percent": {"H 1s": 8, "Ni 3d": 1, "the rest": 92}}, "ground_state": {"method": "r²SCAN", "program": "our DFT code", "energy_above_hull_meV_per_atom": 17, "magnetic_order": "none"}, "notes_on_the_results": {"notes": ["The highest energy at which Rb 4p holds most of the states is −11.09 eV, and the next band begins 5.40 eV above that.", "The rest of the states lies in shells that aren't named, such as most elements' outer s, or in no orbital, as between the atoms. At the conduction-band bottom it is so large that the named shells are a poor description. Most metals' empty p shells aren't projected on, so their neighbours' counts and shares take in part of that weight."]}, "run_times": {"this_property": ["Our DFT code, r²SCAN single point with density of states (18 atoms, 80 k-points, 640-point k-mesh for the density of states): 9 s on 16 vCPUs (AMD EPYC)."]}}